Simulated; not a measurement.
{"formula": "LaAu2O4", "space_group": "C2/c", "property": "band gap", "method": {"name": "HSE06, without phonons or spin–orbit coupling, but for the values that name the coupling", "program": "dft", "known_error": "We have no test on such magnets, and in our tests on 44 magnetic insulators of 3d metals HSE06 missed the measured gap by 0.7 eV on average."}, "notes": ["HSE06's band edges were sought on its k-mesh, at points where the ground state's bands lie at or near their edges, and where its own levels pointed to a narrower gap. So a place that symmetry doesn't fix is usually taken from those bands, and is only rough.", "That is with the moments along c, and is only an estimate, since a magnet's band edges may be other states in the two methods.", "Coordinates of k are in the reciprocal axes of the conventional cell.", "The remaining notes are on the crystal's structure and ground state.", "r²SCAN can choose the wrong magnetic order, or give one to a crystal that really has none."], "values": {"band_gap_eV": 1.87, "gap_type": "indirect", "valence_top_at": "zone-boundary point k = (0.5, 0.5, −0.5)", "conduction_bottom_at": "near k = (0.25, 0.5, 0)", "least_direct_gap_eV": 1.92, "least_direct_gap_at": "near k = (0.25, 0.5, 0)", "band_gap_with_spin_orbit_eV": 1.83, "sizes_of_the_largest_moments_within_atomic_spheres_μB": {"Au": 0.49, "O": 0.12}}, "structure": {"cell": {"a": 8.596, "b": 10.336, "c": 6.106, "beta": 133.32}, "sites": [["La", "4e", 0, 0.3755, 0.25], ["Au", "4a", 0, 0, 0], ["Au", "4c", 0.25, 0.25, 0], ["O", "8f", 0.1666, 0.1796, 0.2147], ["O", "8f", 0.1952, 0.4239, 0.0872]], "relaxed_in": "r²SCAN", "starting_structure": "a guess, made by putting other elements into another crystal's structure, and relaxing or resizing it with learned potentials"}, "ground_state": {"method": "r²SCAN", "program": "dft", "energy_above_hull_meV_per_atom": 56, "band_gap_eV": 0.74, "band_gap_with_spin_orbit_eV": 0.7, "magnetic_order": "antiferromagnetic"}, "notes_on_the_results": {"notes": ["The gap with spin–orbit coupling is HSE06's, less the 0.04 eV that the coupling takes from the gap in r²SCAN on this structure."]}, "run_times": {"this_property": ["HSE06 single point with band energies (14 atoms, 32 k-points, bands at 6 k-points, spin-polarised): 38 s on 16 vCPUs (AMD EPYC)."]}}